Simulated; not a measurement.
{"material": "Pm-3m BaZrO₃(110) on F-43m CdS(110)", "family": "junctions of semiconductors and insulators", "design": {"substrate": "CdS F-43m", "film": "BaZrO3", "fit": 1}, "method": "One abrupt interface between two stoichiometric slabs in vacuum, at 0 K, with the film strained to the substrate. Indices are on the axes of each space group's standard setting. Each crystal was relaxed beforehand in r²SCAN+rVV10 in VASP. The learned potential PET-MAD ranked its faces and endings, and with D3 chose the arrangement, and but for magnetic metals and some other magnets set the film's thinning and inner displacements and each slab's far face, which DFT holds as they are. r²SCAN+rVV10 in our DFT code (PAW, 480 eV, dipole correction) relaxed up to 6 Å on each side of the interface, and the same atoms of each slab alone, for up to three pairs of endings. The values are those of the pair with the highest work of separation less the cost of its two cuts, which is the potential's less what the bare slabs gain in DFT. Band edges are those of the unstrained bulk crystals in HSE06, plus any spin–orbit shift from r²SCAN in VASP, lined up by the atoms' potentials in each slab's middle, and followed to the interface along any field there.", "check_against_measurements": {"summary": "The valence offsets were compared with published measurements on 103 pairs, whatever face was measured, and the conduction offsets on 40, many of them derived from measured gaps. They were 0.91 and 0.93 eV off (root mean square). Half of the valence offsets were within 0.38 eV, but 19 missed by over 1 eV, and the worst by 3.9 eV. Sorted afterwards, those with a face that is said to be made neutral by a partly filled plane, or with a warning of a field, did no better than predicting no change, and those with a gap of over 6 eV were about 1.2 eV off. The work and the dipole are unchecked. About a fifth of the library was added after this comparison: most of its magnets, ordered alloys and semimetals, every crystal of over 24 atoms, and those with Pr, Nd or a noble gas.", "properties": {"valence offset": {"bar": "missed, with a mean error in a change of 0.92 eV, against a bar of 0.35 and 1.76 for predicting no change", "least_change_taken_as_resolved": "0.95 eV"}, "conduction offset": {"bar": "missed, with a mean error in a change of 0.70 eV, against a bar of 0.35 and 1.42 for predicting no change", "least_change_taken_as_resolved": "0.95 eV"}}}, "known_limit": "Our DFT code often warns that a k-mesh, which is shifted off Γ, lacks the crystal's symmetry. For 107 bulk crystals with that warning, the HSE06 gaps were within 0.1 eV of VASP's. Its effect on the slabs is untested.", "warnings": ["Nothing tests how far the two crystals would react in time, or whether this interface could be grown. Other faces, endings or oxygen contents can give very different values."], "caution": "Some of these results are doubtful; see the notes after them.", "substrate": {"formula": "CdS", "space_group": "F-43m", "lattice_lengths_A": [5.862, 5.862, 5.862], "face": "(110)", "cells_in_the_ending": 1, "outer_planes_before_relaxing": "CdS, CdS at 2.1 Å", "on_the_relaxed_bare_face": "each element's outermost atom lies at a depth of 0.0 Å for S and 0.7 Å for Cd", "hse06_gap_eV": 2.11, "r2scan_rvv10_gap_without_spin_orbit_coupling_eV": 1.5, "spin_orbit_coupling_included": true, "bare_ionisation_energy_eV": 6.7, "bare_electron_affinity_eV": 4.59}, "film": {"formula": "BaZrO3", "space_group": "Pm-3m", "lattice_lengths_A": [4.195, 4.195, 4.195], "face": "(110)", "cells_in_the_ending": 1, "outer_planes_before_relaxing": "O, BaZrO at 1.5 Å, O₂ at 3.0 Å (the cut goes through a plane of O₂, and leaves it partly filled, with O)", "on_the_relaxed_bare_face": "each element's outermost atom lies at a depth of 0.0 Å for O, 1.0 Å for Ba and 1.1 Å for Zr", "note": "The lattice lengths are the unstrained crystal's, and the bare levels the strained film's.", "hse06_gap_eV": 4.68, "r2scan_rvv10_gap_without_spin_orbit_coupling_eV": 3.74, "spin_orbit_coupling_included": true, "bare_ionisation_energy_eV": 7.11, "bare_electron_affinity_eV": 2.43}, "fit": "1 cell of BaZrO₃(110) on 1 of CdS(110), with [001] along [1-10], in 24.3 Å² and 57 atoms; the film is strained by −1.2% and −1.2% in the plane and +0.9% along its normal", "values": {"valence_offset_eV": -1.24, "conduction_offset_eV": 1.33, "work_of_separation_J_per_m2": 1.16, "shortest_distance_across_A": 2.39, "interface_dipole_eV": -0.83, "alignment": "straddling (type I), with the lower conduction edge in CdS and the higher valence edge in CdS"}, "standard_errors": {}, "definitions": {"valence_offset_eV": "The film's valence edge less the substrate's.", "conduction_offset_eV": "The film's conduction edge less the substrate's.", "work_of_separation_J_per_m2": "The energy to part the interface into two relaxed slabs, with the film still strained.", "shortest_distance_across_A": "The shortest distance between an atom of the substrate and one of the film.", "interface_dipole_eV": "How far joining raises the film's levels against the substrate's, from where a common vacuum level puts them."}, "search": ["the learned potential PET-MAD, with D3's dispersion, relaxed 32 placings, and has a work of separation of 1.19 J/m² for this one", "CdS ends, before relaxing and in one cell of its face, in CdS, CdS at 2.1 Å", "BaZrO₃ ends, before relaxing and in one cell of its face, in O, BaZrO at 1.5 Å, O₂ at 3.0 Å (the cut goes through a plane of O₂, and leaves it partly filled, with O)"], "other_endings": [], "bonding": "shortest distance across 2.39 Å (O–Cd, the film's atom first); contacts within 1.17 times their covalent radii and 0.7 Å of both atoms' shortest: O–Cd 4.1 per nm² at 2.39 Å, Zr–S 4.1 per nm² at 2.83 Å, Ba–S 4.1 per nm² at 3.25 Å", "structure": {"cell_A": [[4.145, 0.0, 0.0], [0.0, 5.862, 0.0], [0.0, 0.0, 56.0]], "symbols": "Cd S Cd S Cd S Cd S Cd S Cd S Cd S Cd S Cd S Cd S Cd S O Ba Zr O O O Ba Zr O O O Ba Zr O O O Ba Zr O O O Ba Zr O O O Ba Zr O O O Ba Zr O O", "substrate_atoms": 22, "positions_from_the_learned_potential_A": [[0.01, 0.44, 7.53], [2.08, 1.59, 6.88], [2.08, 2.96, 8.98], [0.01, 4.42, 9.15], [0.0, 0.05, 11.21], [2.08, 1.51, 11.12], [2.07, 2.93, 13.22], [0.0, 4.4, 13.22], [0.0, 0.0, 15.3], [2.07, 1.47, 15.3], [2.07, 2.93, 17.37], [0.0, 4.4, 17.37], [0.0, 0.0, 19.44], [2.07, 1.47, 19.44], [2.07, 2.93, 21.51], [0.0, 4.4, 21.51], [0.01, 0.04, 23.54], [2.08, 1.49, 23.6], [2.08, 2.96, 25.67], [0.02, 4.38, 25.58], [0.25, 5.86, 27.54], [2.3, 1.54, 27.74], [1.94, 4.34, 49.12], [4.01, 3.18, 48.1], [1.94, 0.08, 48.06], [4.02, 0.49, 48.23], [1.94, 1.88, 46.67], [1.95, 4.87, 46.41], [4.02, 0.3, 45.04], [1.94, 3.2, 45.09], [4.02, 3.25, 45.09], [1.94, 4.7, 43.58], [1.94, 1.77, 43.58], [4.02, 3.23, 42.08], [1.94, 0.3, 42.08], [4.02, 0.3, 42.08], [1.94, 1.77, 40.58], [1.94, 4.7, 40.58], [4.02, 0.3, 39.09], [1.94, 3.23, 39.09], [4.02, 3.23, 39.09], [1.94, 4.7, 37.59], [1.94, 1.77, 37.59], [4.02, 3.23, 36.1], [1.94, 0.3, 36.1], [4.02, 0.3, 36.1], [1.94, 1.77, 34.6], [1.94, 4.7, 34.6], [4.03, 0.3, 33.14], [1.94, 3.22, 33.09], [4.01, 3.23, 33.12], [1.98, 4.86, 31.77], [1.91, 1.93, 31.47], [3.98, 3.18, 29.99], [1.96, 0.19, 30.17], [4.02, 0.4, 30.17], [1.75, 4.55, 28.91]], "relaxed_positions_A": [[0.01, 0.44, 7.53], [2.08, 1.59, 6.88], [2.08, 2.96, 8.98], [0.01, 4.42, 9.15], [0.0, 0.05, 11.21], [2.08, 1.51, 11.12], [2.07, 2.93, 13.22], [0.0, 4.4, 13.22], [0.0, 0.0, 15.3], [2.07, 1.47, 15.3], [2.07, 2.93, 17.37], [0.0, 4.4, 17.37], [0.0, 0.0, 19.44], [2.07, 1.47, 19.44], [2.07, 2.93, 21.51], [0.0, 4.4, 21.51], [0.01, 0.05, 23.54], [2.08, 1.49, 23.6], [2.07, 2.97, 25.7], [0.01, 4.39, 25.57], [0.24, 5.85, 27.56], [2.28, 1.55, 27.75], [1.94, 4.31, 49.14], [4.02, 3.15, 48.12], [1.95, 0.05, 48.08], [4.02, 0.46, 48.25], [1.94, 1.85, 46.7], [1.95, 4.84, 46.43], [4.02, 0.27, 45.06], [1.94, 3.17, 45.11], [4.02, 3.23, 45.11], [1.95, 4.67, 43.6], [1.95, 1.74, 43.6], [4.02, 3.21, 42.1], [1.95, 0.28, 42.1], [4.02, 0.28, 42.1], [1.95, 1.74, 40.61], [1.95, 4.67, 40.61], [4.02, 0.28, 39.11], [1.95, 3.21, 39.11], [4.02, 3.21, 39.11], [1.95, 4.67, 37.61], [1.95, 1.74, 37.61], [4.02, 3.21, 36.12], [1.95, 0.28, 36.12], [4.02, 0.28, 36.12], [1.95, 1.74, 34.62], [1.95, 4.67, 34.62], [4.03, 0.27, 33.17], [1.94, 3.19, 33.12], [4.02, 3.2, 33.14], [1.99, 4.83, 31.79], [1.91, 1.91, 31.48], [3.98, 3.16, 30.01], [1.97, 0.17, 30.21], [4.02, 0.38, 30.18], [1.73, 4.56, 28.91]], "largest_force_eV_per_A": 0.06}, "notes_on_the_results": {"warnings": ["BaZrO₃'s bare levels, and so the dipole, are those of its partly filled plane, and may be far from a real surface's. So may the line-up, where the crystals hardly bond."]}, "run_times": ["structure search with the learned potential PET-MAD and D3 (57 atoms): 125 s on 16 vCPUs (AMD EPYC).", "r²SCAN+rVV10 potentials and edges of a bulk crystal in our DFT code, 2 runs (2 to 5 atoms): 5 to 13 s each on 16 vCPUs (AMD EPYC, Intel Xeon).", "HSE06 band edges of a bulk crystal in our DFT code, 2 runs (2 to 5 atoms): 5 to 7 s each on 16 vCPUs (AMD EPYC, Intel Xeon).", "r²SCAN+rVV10 relaxation of a slab in our DFT code, 3 runs (22 to 57 atoms): 25 to 190 s each on 16 vCPUs (AMD EPYC, Intel Xeon).", "r²SCAN+rVV10 single point of a slab in our DFT code, 3 runs (22 to 57 atoms): 13 to 65 s each on 16 vCPUs (AMD EPYC)."]}